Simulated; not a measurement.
{"material": "Ibam Ba₂ZnSb₂(110) on R-3m RbSmO₂(10-14)", "family": "junctions of semiconductors and insulators", "design": {"substrate": "RbSmO2", "film": "Ba2ZnSb2", "fit": 1}, "method": "One abrupt interface between two stoichiometric slabs in vacuum, at 0 K, with the film strained to the substrate. Indices are on the axes of each space group's standard setting. Each crystal was relaxed beforehand in r²SCAN+rVV10 in VASP. The learned potential PET-MAD ranked its faces and endings, and with D3 chose the arrangement, and but for magnetic metals and some other magnets set the film's thinning and inner displacements and each slab's far face, which DFT holds as they are. r²SCAN+rVV10 in our DFT code (PAW, 480 eV, dipole correction) relaxed up to 6 Å on each side of the interface, and the same atoms of each slab alone, for up to three pairs of endings. The values are those of the pair with the highest work of separation less the cost of its two cuts, which is the potential's less what the bare slabs gain in DFT. Band edges are those of the unstrained bulk crystals in HSE06, plus any spin–orbit shift from r²SCAN in VASP, lined up by the atoms' potentials in each slab's middle, and followed to the interface along any field there.", "check_against_measurements": {"summary": "The valence offsets were compared with published measurements on 103 pairs, whatever face was measured, and the conduction offsets on 40, many of them derived from measured gaps. They were 0.91 and 0.93 eV off (root mean square). Half of the valence offsets were within 0.38 eV, but 19 missed by over 1 eV, and the worst by 3.9 eV. Sorted afterwards, those with a face that is said to be made neutral by a partly filled plane, or with a warning of a field, did no better than predicting no change, and those with a gap of over 6 eV were about 1.2 eV off. The work and the dipole are unchecked. About a fifth of the library was added after this comparison: most of its magnets, ordered alloys and semimetals, every crystal of over 24 atoms, and those with Pr, Nd or a noble gas.", "properties": {"valence offset": {"bar": "missed, with a mean error in a change of 0.92 eV, against a bar of 0.35 and 1.76 for predicting no change", "least_change_taken_as_resolved": "0.95 eV"}, "conduction offset": {"bar": "missed, with a mean error in a change of 0.70 eV, against a bar of 0.35 and 1.42 for predicting no change", "least_change_taken_as_resolved": "0.95 eV"}}}, "known_limit": "Where our DFT code holds a lanthanide's 4f shell in the core, it uses pslibrary's PAW files with an added f projector. That projector was set by agreement with VASP, so a repeat in VASP isn't wholly independent. Our DFT code often warns that a k-mesh, which is shifted off Γ, lacks the crystal's symmetry. For 107 bulk crystals with that warning, the HSE06 gaps were within 0.1 eV of VASP's. Its effect on the slabs is untested.", "warnings": ["The 4f electrons of Sm are held in the core, as for a trivalent atom, by pslibrary's PAW files with an added f projector that was set by agreement with VASP.", "Nothing tests how far the two crystals would react in time, or whether this interface could be grown. Other faces, endings or oxygen contents can give very different values."], "substrate": {"formula": "RbSmO2", "space_group": "R-3m", "lattice_lengths_A": [3.572, 3.572, 19.51], "face": "(10-14)", "cells_in_the_ending": 1, "outer_planes_before_relaxing": "RbSmO, O at 0.5 Å, RbSmO at 2.8 Å", "on_the_relaxed_bare_face": "each element's outermost atom lies at a depth of 0.0 Å for Rb, 0.2 Å for O and 0.4 Å for Sm", "hse06_gap_eV": 4.88, "r2scan_rvv10_gap_without_spin_orbit_coupling_eV": 3.89, "spin_orbit_coupling_included": true, "bare_ionisation_energy_eV": 4.72, "bare_electron_affinity_eV": -0.17}, "film": {"formula": "Ba2ZnSb2", "space_group": "Ibam", "lattice_lengths_A": [7.205, 14.174, 6.968], "face": "(110)", "cells_in_the_ending": 1, "outer_planes_before_relaxing": "Ba, Sb at 0.8 Å, Ba at 1.8 Å, Sb at 2.2 Å", "on_the_relaxed_bare_face": "each element's outermost atom lies at a depth of 0.0 Å for Ba, 0.6 Å for Sb and 2.6 Å for Zn", "note": "The lattice lengths are the unstrained crystal's, and the bare levels the strained film's.", "hse06_gap_eV": 0.62, "r2scan_rvv10_gap_without_spin_orbit_coupling_eV": 0.56, "spin_orbit_coupling_included": true, "bare_ionisation_energy_eV": 2.59, "bare_electron_affinity_eV": 1.97}, "fit": "1 cell of Ba₂ZnSb₂(110) on 2 of RbSmO₂(10-14), with [001] along [1-210], in 55.0 Å² and 96 atoms; the film is strained by +2.5% and −3.1% in the plane and +0.8% along its normal", "values": {"valence_offset_eV": 2.79, "conduction_offset_eV": -1.48, "work_of_separation_J_per_m2": 0.5, "shortest_distance_across_A": 2.5, "interface_dipole_eV": 0.66, "alignment": "straddling (type I), with the lower conduction edge in Ba₂ZnSb₂ and the higher valence edge in Ba₂ZnSb₂"}, "standard_errors": {}, "definitions": {"valence_offset_eV": "The film's valence edge less the substrate's.", "conduction_offset_eV": "The film's conduction edge less the substrate's.", "work_of_separation_J_per_m2": "The energy to part the interface into two relaxed slabs, with the film still strained.", "shortest_distance_across_A": "The shortest distance between an atom of the substrate and one of the film.", "interface_dipole_eV": "How far joining raises the film's levels against the substrate's, from where a common vacuum level puts them."}, "search": ["the learned potential PET-MAD, with D3's dispersion, relaxed 32 placings, and has a work of separation of 0.47 J/m² for this one", "RbSmO₂ ends, before relaxing and in one cell of its face, in RbSmO, O at 0.5 Å, RbSmO at 2.8 Å", "Ba₂ZnSb₂ ends, before relaxing and in one cell of its face, in Ba, Sb at 0.8 Å, Ba at 1.8 Å, Sb at 2.2 Å", "the potential has no spin, and was given Y in place of Sm"], "other_endings": [], "bonding": "shortest distance across 2.50 Å (Ba–O, the film's atom first); contacts within 1.17 times their covalent radii and 0.7 Å of both atoms' shortest: Ba–O 1.8 per nm² at 2.50 Å, Sb–Rb 3.6 per nm² at 4.17 Å", "structure": {"cell_A": [[-7.144, 0.0, 0.0], [-3.572, -7.701, 0.0], [0.0, 0.0, 57.6]], "symbols": "O Rb Sm O O Rb Sm O O Rb Sm O O Rb Sm O O Rb Sm O O Rb Sm O O Rb Sm O O Rb Sm O O Rb Sm O O Rb Sm O O Rb Sm O O Rb Sm O O Rb Sm O O Rb Sm O Ba Sb Ba Sb Zn Zn Sb Ba Sb Ba Ba Sb Ba Sb Zn Zn Sb Ba Sb Ba Ba Sb Ba Sb Zn Zn Sb Ba Sb Ba Ba Sb Ba Sb Zn Zn Sb Ba Sb Ba", "substrate_atoms": 56, "positions_from_the_learned_potential_A": [[-5.36, -7.42, 7.46], [-7.14, -2.18, 7.21], [-7.15, -6.06, 7.7], [-5.36, -4.48, 7.81], [-7.14, -5.85, 9.86], [-5.35, -0.59, 10.08], [-5.36, -4.33, 10.07], [-7.14, -2.87, 10.35], [-5.36, -4.32, 12.38], [-7.14, -6.63, 12.62], [-7.14, -2.78, 12.62], [-5.36, -1.23, 12.86], [-3.57, -2.67, 15.0], [-5.36, -4.97, 15.23], [-5.36, -1.12, 15.23], [-7.14, -7.27, 15.47], [-5.36, -1.01, 17.61], [-7.14, -3.31, 17.85], [-7.14, -7.16, 17.85], [-5.36, -5.62, 18.09], [-3.56, -7.05, 20.12], [-5.35, -1.62, 20.52], [-5.36, -5.6, 20.4], [-7.12, -4.08, 20.62], [-5.36, -5.45, 22.67], [-7.08, -7.66, 23.46], [-7.21, -3.91, 22.76], [-5.36, -2.58, 23.34], [-8.93, -7.42, 7.46], [-3.56, -2.18, 7.21], [-3.58, -6.06, 7.7], [-8.93, -4.48, 7.81], [-3.57, -5.85, 9.86], [-1.78, -0.59, 10.08], [-8.93, -4.33, 10.07], [-3.57, -2.87, 10.35], [-8.93, -4.32, 12.38], [-3.57, -6.63, 12.62], [-3.57, -2.78, 12.62], [-1.79, -1.23, 12.86], [-7.14, -2.67, 15.0], [-8.93, -4.97, 15.23], [-1.79, -1.12, 15.23], [-3.57, -7.27, 15.47], [-1.79, -1.01, 17.61], [-3.57, -3.31, 17.85], [-3.57, -7.16, 17.85], [-8.93, -5.62, 18.09], [-7.16, -7.05, 20.12], [-1.78, -1.63, 20.34], [-8.93, -5.61, 20.36], [-3.59, -4.08, 20.62], [-8.93, -5.44, 22.66], [-3.61, -7.65, 23.43], [-3.5, -3.91, 22.76], [-1.79, -2.52, 22.83], [-1.79, -2.48, 50.39], [-5.36, -2.43, 49.82], [-5.36, -5.75, 48.8], [-8.93, -5.13, 48.45], [-3.62, -3.16, 47.78], [-7.1, -3.16, 47.78], [-1.79, -1.15, 47.21], [-5.35, -0.49, 46.82], [-5.36, -3.9, 45.79], [-8.93, -3.94, 45.05], [-5.36, -7.03, 44.17], [-8.93, -7.03, 43.38], [-5.36, -2.68, 42.44], [-1.78, -2.07, 41.99], [-3.56, -0.05, 41.37], [-7.15, -0.05, 41.37], [-5.36, -5.73, 40.75], [-8.93, -5.12, 40.3], [-5.36, -0.78, 39.35], [-1.78, -0.77, 38.57], [-5.36, -3.87, 37.69], [-8.93, -3.87, 36.91], [-8.93, -7.22, 35.96], [-5.36, -6.61, 35.51], [-7.14, -4.59, 34.89], [-3.58, -4.59, 34.89], [-5.36, -2.57, 34.27], [-1.78, -1.96, 33.83], [-8.93, -5.31, 32.88], [-5.36, -5.31, 32.1], [-5.36, -0.71, 31.21], [-1.79, -0.77, 30.47], [-8.93, -4.16, 29.37], [-5.36, -3.5, 29.14], [-7.17, -1.5, 28.45], [-3.55, -1.5, 28.44], [-8.93, -7.24, 27.66], [-5.36, -6.6, 27.6], [-1.79, -2.16, 26.39], [-5.36, -2.41, 25.85]], "relaxed_positions_A": [[-5.36, -7.42, 7.46], [-7.14, -2.18, 7.21], [-7.15, -6.06, 7.7], [-5.36, -4.48, 7.81], [-7.14, -5.85, 9.86], [-5.35, -0.59, 10.08], [-5.36, -4.33, 10.07], [-7.14, -2.87, 10.35], [-5.36, -4.32, 12.38], [-7.14, -6.63, 12.62], [-7.14, -2.78, 12.62], [-5.36, -1.23, 12.86], [-3.57, -2.67, 15.0], [-5.36, -4.97, 15.23], [-5.36, -1.12, 15.23], [-7.14, -7.27, 15.47], [-5.36, -1.01, 17.61], [-7.14, -3.31, 17.85], [-7.14, -7.16, 17.85], [-5.36, -5.62, 18.09], [-3.56, -7.07, 20.22], [-5.36, -1.6, 20.55], [-5.36, -5.58, 20.49], [-7.12, -3.98, 20.7], [-5.36, -5.37, 22.82], [-7.09, -7.62, 23.46], [-7.2, -3.81, 22.93], [-5.36, -2.4, 23.49], [-8.93, -7.42, 7.46], [-3.56, -2.18, 7.21], [-3.58, -6.06, 7.7], [-8.93, -4.48, 7.81], [-3.57, -5.85, 9.86], [-1.78, -0.59, 10.08], [-8.93, -4.33, 10.07], [-3.57, -2.87, 10.35], [-8.93, -4.32, 12.38], [-3.57, -6.63, 12.62], [-3.57, -2.78, 12.62], [-1.79, -1.23, 12.86], [-7.14, -2.67, 15.0], [-8.93, -4.97, 15.23], [-1.79, -1.12, 15.23], [-3.57, -7.27, 15.47], [-1.79, -1.01, 17.61], [-3.57, -3.31, 17.85], [-3.57, -7.16, 17.85], [-8.93, -5.62, 18.09], [-7.16, -7.07, 20.22], [-1.79, -1.64, 20.36], [-8.93, -5.57, 20.46], [-3.6, -3.98, 20.7], [-8.93, -5.37, 22.79], [-3.63, -7.62, 23.45], [-3.51, -3.81, 22.93], [-1.79, -2.35, 22.89], [-1.79, -2.45, 50.55], [-5.36, -2.41, 49.98], [-5.36, -5.73, 48.96], [-8.93, -5.11, 48.61], [-3.62, -3.14, 47.93], [-7.1, -3.14, 47.93], [-1.79, -1.13, 47.37], [-5.36, -0.46, 46.98], [-5.36, -3.88, 45.95], [-8.93, -3.91, 45.2], [-5.36, -7.01, 44.32], [-8.93, -7.01, 43.54], [-5.36, -2.66, 42.59], [-1.78, -2.05, 42.15], [-3.57, -0.03, 41.52], [-7.15, -0.03, 41.53], [-5.36, -5.71, 40.9], [-8.93, -5.1, 40.46], [-5.36, -0.75, 39.51], [-1.78, -0.75, 38.73], [-5.36, -3.85, 37.85], [-8.93, -3.84, 37.06], [-8.93, -7.2, 36.12], [-5.36, -6.59, 35.67], [-7.14, -4.57, 35.05], [-3.58, -4.57, 35.05], [-5.36, -2.55, 34.43], [-1.78, -1.94, 33.98], [-8.93, -5.29, 33.04], [-5.36, -5.29, 32.25], [-5.36, -0.68, 31.37], [-1.79, -0.72, 30.62], [-8.93, -4.1, 29.55], [-5.36, -3.48, 29.26], [-7.15, -1.46, 28.59], [-3.56, -1.46, 28.59], [-8.93, -7.17, 27.85], [-5.36, -6.57, 27.69], [-1.78, -2.14, 26.53], [-5.36, -2.28, 25.99]], "largest_force_eV_per_A": 0.052}, "run_times": ["structure search with the learned potential PET-MAD and D3 (96 atoms): 149 s on 16 vCPUs (AMD EPYC).", "r²SCAN+rVV10 potentials and edges of a bulk crystal in our DFT code, 2 runs (4 to 10 atoms): 6 to 10 s each on 16 vCPUs (AMD EPYC, Intel Xeon).", "HSE06 band edges of a bulk crystal in our DFT code (4 atoms): 40 s on 16 vCPUs (AMD EPYC).", "HSE06 band edges of a bulk crystal in our DFT code (10 atoms): 20 s on 16 vCPUs (AMD EPYC).", "r²SCAN+rVV10 relaxation of a slab in our DFT code, 3 runs (40 to 96 atoms): 83 to 551 s each on 16 vCPUs (AMD EPYC, Intel Xeon).", "r²SCAN+rVV10 single point of a slab in our DFT code, 3 runs (40 to 96 atoms): 33 to 258 s each on 16 vCPUs (AMD EPYC, Intel Xeon)."]}